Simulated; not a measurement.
{"material": "I-42m Cu₂ZnGeS₄(001) on Fm-3m ScN(100)", "family": "junctions of semiconductors and insulators", "design": {"substrate": "ScN", "film": "Cu2ZnGeS4", "fit": 1}, "method": "One abrupt interface between two stoichiometric slabs in vacuum, at 0 K, with the film strained to the substrate. Indices are on the axes of each space group's standard setting. Each crystal was relaxed beforehand in r²SCAN+rVV10 in VASP. The learned potential PET-MAD ranked its faces and endings, and with D3 chose the arrangement, and but for magnetic metals and some other magnets set the film's thinning and inner displacements and each slab's far face, which DFT holds as they are. r²SCAN+rVV10 in our DFT code (PAW, 480 eV, dipole correction) relaxed up to 6 Å on each side of the interface, and the same atoms of each slab alone, for up to three pairs of endings. The values are those of the pair with the highest work of separation less the cost of its two cuts, which is the potential's less what the bare slabs gain in DFT. Band edges are those of the unstrained bulk crystals in HSE06, plus any spin–orbit shift from r²SCAN in VASP, lined up by the atoms' potentials in each slab's middle, and followed to the interface along any field there.", "check_against_measurements": {"summary": "The valence offsets were compared with published measurements on 103 pairs, whatever face was measured, and the conduction offsets on 40, many of them derived from measured gaps. They were 0.91 and 0.93 eV off (root mean square). Half of the valence offsets were within 0.38 eV, but 19 missed by over 1 eV, and the worst by 3.9 eV. Sorted afterwards, those with a face that is said to be made neutral by a partly filled plane, or with a warning of a field, did no better than predicting no change, and those with a gap of over 6 eV were about 1.2 eV off. The work and the dipole are unchecked. About a fifth of the library was added after this comparison: most of its magnets, ordered alloys and semimetals, every crystal of over 24 atoms, and those with Pr, Nd or a noble gas.", "properties": {"valence offset": {"bar": "missed, with a mean error in a change of 0.92 eV, against a bar of 0.35 and 1.76 for predicting no change", "least_change_taken_as_resolved": "0.95 eV"}, "conduction offset": {"bar": "missed, with a mean error in a change of 0.70 eV, against a bar of 0.35 and 1.42 for predicting no change", "least_change_taken_as_resolved": "0.95 eV"}}}, "warnings": ["Nothing tests how far the two crystals would react in time, or whether this interface could be grown. Other faces, endings or oxygen contents can give very different values."], "caution": "Some of these results are doubtful; see the notes after them.", "substrate": {"formula": "ScN", "space_group": "Fm-3m", "lattice_lengths_A": [4.503, 4.503, 4.503], "face": "(100)", "cells_in_the_ending": 1, "outer_planes_before_relaxing": "ScN, ScN at 2.3 Å", "on_the_relaxed_bare_face": "each element's outermost atom lies at a depth of 0.0 Å for N and 0.0 Å for Sc", "hse06_gap_eV": 0.92, "r2scan_rvv10_gap_without_spin_orbit_coupling_eV": 0.32, "spin_orbit_coupling_included": false, "bare_ionisation_energy_eV": 4.23, "bare_electron_affinity_eV": 3.3}, "film": {"formula": "Cu2ZnGeS4", "space_group": "I-42m", "lattice_lengths_A": [5.262, 5.262, 10.58], "face": "(001)", "cells_in_the_ending": 1, "outer_planes_before_relaxing": "Cu, S₂ at 1.3 Å, ZnGe at 2.6 Å (the cut goes through a plane of Cu₂, and leaves it partly filled, with Cu)", "on_the_relaxed_bare_face": "each element's outermost atom lies at a depth of 0.0 Å for Cu, 0.3 Å for S, 1.7 Å for Zn and 1.8 Å for Ge", "note": "The lattice lengths are the unstrained crystal's, and the bare levels the strained film's.", "hse06_gap_eV": 1.66, "r2scan_rvv10_gap_without_spin_orbit_coupling_eV": 0.8, "spin_orbit_coupling_included": true, "bare_ionisation_energy_eV": 5.27, "bare_electron_affinity_eV": 3.61}, "fit": "2 cells of Cu₂ZnGeS₄(001) on 5 of ScN(100), with [110] along [01-3], in 50.7 Å² and 180 atoms; the film is strained by −4.3% and −4.3% in the plane and +5.4% along its normal", "values": {"valence_offset_eV": -0.03, "conduction_offset_eV": 0.71, "work_of_separation_J_per_m2": 1.12, "shortest_distance_across_A": 1.94, "interface_dipole_eV": 1.01, "alignment": "between types I and II, as the two valence edges are nearly level"}, "standard_errors": {}, "definitions": {"valence_offset_eV": "The film's valence edge less the substrate's.", "conduction_offset_eV": "The film's conduction edge less the substrate's.", "work_of_separation_J_per_m2": "The energy to part the interface into two relaxed slabs, with the film still strained.", "shortest_distance_across_A": "The shortest distance between an atom of the substrate and one of the film.", "interface_dipole_eV": "How far joining raises the film's levels against the substrate's, from where a common vacuum level puts them."}, "search": ["the learned potential PET-MAD, with D3's dispersion, relaxed 32 placings, and has a work of separation of 1.33 J/m² for this one", "ScN ends, before relaxing and in one cell of its face, in ScN, ScN at 2.3 Å", "Cu₂ZnGeS₄ ends, before relaxing and in one cell of its face, in Cu, S₂ at 1.3 Å, ZnGe at 2.6 Å (the cut goes through a plane of Cu₂, and leaves it partly filled, with Cu)"], "other_endings": [], "bonding": "shortest distance across 1.94 Å (Cu–N, the film's atom first); contacts within 1.17 times their covalent radii and 0.7 Å of both atoms' shortest: Cu–N 3.9 per nm² at 1.94 Å, S–Sc 3.9 per nm² at 2.98 Å", "structure": {"cell_A": [[3.184, 6.369, 0.0], [-6.369, 3.184, 0.0], [0.0, 0.0, 64.0]], "symbols": "Sc N Sc N Sc N Sc N Sc N Sc N Sc N Sc N Sc N Sc N Sc N Sc N Sc N Sc N Sc N Sc N Sc N Sc N Sc N Sc N Sc N Sc N Sc N Sc N Sc N Sc N Sc N Sc N Sc N Sc N Sc N Sc N Sc N Sc N Sc N Sc N Sc N Sc N Sc N Sc N Sc N Sc N Sc N Sc N Sc N Sc N Sc N Sc N Sc N Sc N Cu S S Zn Ge S S Cu Cu S S Zn Ge S S Cu Cu S S Zn Ge S S Cu Cu S S Zn Ge S S Cu Cu S S Zn Ge S S Cu Cu S S Zn Ge S S Cu Cu S S Zn Ge S S Cu Cu S S Zn Ge S S Cu Cu S S Zn Ge S S Cu Cu S S Zn Ge S S Cu", "substrate_atoms": 100, "positions_from_the_learned_potential_A": [[-1.59, 4.78, 7.79], [-3.18, 3.18, 7.77], [-3.18, 3.18, 9.97], [-1.59, 4.78, 9.95], [-1.59, 4.78, 12.19], [-3.18, 3.18, 12.19], [-3.18, 3.18, 14.44], [-1.59, 4.78, 14.44], [-1.59, 4.78, 16.69], [-3.18, 3.18, 16.69], [-3.18, 3.18, 18.94], [-1.59, 4.78, 18.94], [-1.59, 4.78, 21.19], [-3.18, 3.18, 21.19], [-3.18, 3.18, 23.41], [-1.59, 4.78, 23.4], [-1.59, 4.78, 25.62], [-3.18, 3.17, 25.66], [-3.17, 3.25, 27.87], [-1.59, 4.78, 27.76], [-1.59, 7.96, 7.79], [-3.18, 6.37, 7.77], [-3.18, 6.37, 9.97], [-1.59, 7.96, 9.95], [-1.59, 7.96, 12.19], [-3.18, 6.37, 12.19], [-3.18, 6.37, 14.44], [-1.59, 7.96, 14.44], [-1.59, 7.96, 16.69], [-3.18, 6.37, 16.69], [-3.18, 6.37, 18.94], [-1.59, 7.96, 18.94], [-1.59, 7.96, 21.19], [-3.18, 6.37, 21.19], [-3.18, 6.37, 23.41], [-1.59, 7.96, 23.42], [-1.58, 7.96, 25.65], [-3.18, 6.37, 25.64], [-3.23, 6.32, 27.76], [-1.59, 7.99, 27.87], [-4.78, 4.78, 7.79], [-3.18, 9.55, 7.77], [-6.37, 3.18, 9.97], [-4.78, 4.78, 9.95], [-4.78, 4.78, 12.19], [0.0, 0.0, 12.19], [-6.37, 3.18, 14.44], [-4.78, 4.78, 14.44], [-4.78, 4.78, 16.69], [-6.37, 3.18, 16.69], [-6.37, 3.18, 18.94], [-4.78, 4.78, 18.94], [-4.78, 4.78, 21.19], [-6.37, 3.18, 21.19], [-3.18, 9.55, 23.41], [-4.78, 4.77, 23.4], [-4.78, 4.76, 25.62], [-0.0, 0.0, 25.67], [3.18, 6.37, 27.86], [-4.75, 4.8, 27.76], [1.59, 4.78, 7.79], [0.0, 3.18, 7.77], [0.0, 3.18, 9.97], [1.59, 4.78, 9.95], [1.59, 4.78, 12.19], [0.0, 3.18, 12.19], [0.0, 3.18, 14.44], [1.59, 4.78, 14.44], [1.59, 4.78, 16.69], [0.0, 3.18, 16.69], [0.0, 3.18, 18.94], [1.59, 4.78, 18.94], [1.59, 4.78, 21.19], [0.0, 3.18, 21.19], [-0.0, 3.18, 23.41], [1.59, 4.78, 23.4], [1.6, 4.8, 25.62], [-0.01, 3.18, 25.64], [0.05, 3.23, 27.76], [1.57, 4.76, 27.76], [-1.59, 1.59, 7.79], [0.0, 6.37, 7.77], [0.0, 6.37, 9.97], [-1.59, 1.59, 9.95], [-1.59, 1.59, 12.19], [0.0, 6.37, 12.19], [0.0, 6.37, 14.44], [-1.59, 1.59, 14.44], [-1.59, 1.59, 16.69], [0.0, 6.37, 16.69], [0.0, 6.37, 18.94], [-1.59, 1.59, 18.94], [-1.59, 1.59, 21.19], [0.0, 6.37, 21.19], [-0.0, 6.37, 23.41], [-1.59, 1.59, 23.42], [-1.6, 1.59, 25.65], [-0.0, 6.38, 25.66], [-0.02, 6.31, 27.87], [-1.59, 1.57, 27.87], [-2.36, 7.19, 56.23], [-4.72, 2.69, 55.89], [1.57, 6.92, 55.89], [-3.17, 1.61, 54.51], [-6.35, 3.21, 54.45], [0.78, 1.6, 53.06], [-3.94, 8.0, 53.06], [-3.97, 4.0, 51.7], [-2.38, 7.18, 51.67], [-1.61, 0.83, 50.3], [-4.72, 2.38, 50.3], [-6.35, 3.2, 48.89], [-3.16, 1.61, 48.9], [-3.99, 7.94, 47.49], [-5.54, 4.83, 47.49], [-2.38, 7.18, 46.11], [-3.97, 4.0, 46.11], [-4.8, 2.42, 44.72], [-1.53, 0.79, 44.73], [-3.16, 1.61, 43.32], [-6.35, 3.2, 43.32], [-5.58, 4.75, 41.92], [-3.95, 8.02, 41.92], [-3.97, 4.0, 40.53], [-2.38, 7.18, 40.53], [-1.61, 0.83, 39.15], [-4.72, 2.38, 39.15], [-6.35, 3.2, 37.75], [-3.16, 1.61, 37.75], [-3.99, 7.94, 36.34], [-5.54, 4.83, 36.34], [-2.4, 7.15, 34.96], [-3.94, 4.05, 34.96], [-4.79, 2.43, 33.64], [-1.56, 0.79, 33.64], [-3.18, 1.61, 32.22], [-6.36, 3.2, 32.27], [0.68, 1.52, 30.78], [-3.85, 8.07, 30.78], [-1.28, 1.87, 29.74], [-0.77, 2.41, 56.23], [0.06, 4.28, 55.89], [-3.21, 5.33, 55.89], [-4.76, 6.39, 54.51], [-1.58, 4.8, 54.45], [-0.81, 6.37, 53.06], [-2.35, 3.23, 53.06], [0.8, 5.6, 51.7], [-0.79, 2.41, 51.67], [-3.2, 5.6, 50.3], [0.06, 3.98, 50.3], [-1.57, 4.79, 48.89], [-4.76, 6.38, 48.9], [-2.39, 3.16, 47.49], [-0.77, 6.43, 47.49], [-0.78, 2.41, 46.11], [0.81, 5.59, 46.11], [-0.02, 4.01, 44.72], [-3.13, 5.57, 44.73], [-4.76, 6.38, 43.32], [-1.57, 4.79, 43.32], [-0.8, 6.35, 41.92], [-2.36, 3.24, 41.92], [0.81, 5.59, 40.53], [-0.79, 2.41, 40.53], [-3.2, 5.6, 39.15], [0.06, 3.98, 39.15], [-1.57, 4.79, 37.75], [-4.76, 6.38, 37.75], [-2.39, 3.16, 36.34], [-0.77, 6.43, 36.34], [-0.77, 2.44, 34.96], [0.78, 5.53, 34.95], [-0.03, 4.0, 33.51], [-3.14, 5.6, 33.51], [1.6, 3.2, 32.06], [-1.59, 4.79, 32.12], [-0.55, 6.25, 30.78], [-2.62, 3.33, 30.78], [-1.9, 7.69, 29.74]], "relaxed_positions_A": [[-1.59, 4.78, 7.79], [-3.18, 3.18, 7.77], [-3.18, 3.18, 9.97], [-1.59, 4.78, 9.95], [-1.59, 4.78, 12.19], [-3.18, 3.18, 12.19], [-3.18, 3.18, 14.44], [-1.59, 4.78, 14.44], [-1.59, 4.78, 16.69], [-3.18, 3.18, 16.69], [-3.18, 3.18, 18.94], [-1.59, 4.78, 18.94], [-1.59, 4.78, 21.19], [-3.18, 3.18, 21.19], [-3.18, 3.18, 23.43], [-1.59, 4.78, 23.42], [-1.59, 4.78, 25.66], [-3.18, 3.17, 25.69], [-3.16, 3.24, 27.92], [-1.59, 4.78, 27.81], [-1.59, 7.96, 7.79], [-3.18, 6.37, 7.77], [-3.18, 6.37, 9.97], [-1.59, 7.96, 9.95], [-1.59, 7.96, 12.19], [-3.18, 6.37, 12.19], [-3.18, 6.37, 14.44], [-1.59, 7.96, 14.44], [-1.59, 7.96, 16.69], [-3.18, 6.37, 16.69], [-3.18, 6.37, 18.94], [-1.59, 7.96, 18.94], [-1.59, 7.96, 21.19], [-3.18, 6.37, 21.19], [-3.18, 6.37, 23.43], [-1.59, 7.96, 23.44], [-1.58, 7.96, 25.69], [-3.18, 6.38, 25.66], [-3.23, 6.33, 27.81], [-1.59, 7.98, 27.92], [-4.78, 4.78, 7.79], [-3.18, 9.55, 7.77], [-6.37, 3.18, 9.97], [-4.78, 4.78, 9.95], [-4.78, 4.78, 12.19], [0.0, 0.0, 12.19], [-6.37, 3.18, 14.44], [-4.78, 4.78, 14.44], [-4.78, 4.78, 16.69], [-6.37, 3.18, 16.69], [-6.37, 3.18, 18.94], [-4.78, 4.78, 18.94], [-4.78, 4.78, 21.19], [-6.37, 3.18, 21.19], [-3.18, 9.55, 23.43], [-4.77, 4.77, 23.42], [-4.78, 4.76, 25.65], [0.0, 0.0, 25.69], [3.18, 6.37, 27.9], [-4.75, 4.8, 27.8], [1.59, 4.78, 7.79], [0.0, 3.18, 7.77], [0.0, 3.18, 9.97], [1.59, 4.78, 9.95], [1.59, 4.78, 12.19], [0.0, 3.18, 12.19], [0.0, 3.18, 14.44], [1.59, 4.78, 14.44], [1.59, 4.78, 16.69], [0.0, 3.18, 16.69], [0.0, 3.18, 18.94], [1.59, 4.78, 18.94], [1.59, 4.78, 21.19], [0.0, 3.18, 21.19], [-0.0, 3.18, 23.43], [1.59, 4.78, 23.42], [1.6, 4.8, 25.65], [-0.01, 3.18, 25.66], [0.05, 3.22, 27.81], [1.57, 4.76, 27.8], [-1.59, 1.59, 7.79], [0.0, 6.37, 7.77], [0.0, 6.37, 9.97], [-1.59, 1.59, 9.95], [-1.59, 1.59, 12.19], [0.0, 6.37, 12.19], [0.0, 6.37, 14.44], [-1.59, 1.59, 14.44], [-1.59, 1.59, 16.69], [0.0, 6.37, 16.69], [0.0, 6.37, 18.94], [-1.59, 1.59, 18.94], [-1.59, 1.59, 21.19], [0.0, 6.37, 21.19], [-0.0, 6.37, 23.43], [-1.59, 1.59, 23.44], [-1.6, 1.59, 25.69], [-0.0, 6.38, 25.69], [-0.02, 6.31, 27.92], [-1.59, 1.57, 27.92], [-2.36, 7.18, 56.3], [-4.72, 2.68, 55.96], [1.56, 6.92, 55.96], [-3.18, 1.61, 54.58], [-6.36, 3.2, 54.52], [0.77, 1.59, 53.13], [-3.95, 8.0, 53.13], [-3.98, 4.0, 51.77], [-2.39, 7.18, 51.74], [-1.62, 0.82, 50.37], [-4.72, 2.38, 50.37], [-6.36, 3.19, 48.96], [-3.17, 1.6, 48.96], [-3.99, 7.93, 47.56], [-5.55, 4.83, 47.56], [-2.38, 7.18, 46.18], [-3.98, 3.99, 46.18], [-4.8, 2.42, 44.79], [-1.54, 0.79, 44.8], [-3.17, 1.6, 43.39], [-6.36, 3.19, 43.39], [-5.59, 4.75, 41.99], [-3.96, 8.02, 41.99], [-3.97, 4.0, 40.6], [-2.38, 7.18, 40.6], [-1.62, 0.82, 39.22], [-4.72, 2.38, 39.22], [-6.36, 3.19, 37.81], [-3.17, 1.6, 37.82], [-3.99, 7.93, 36.41], [-5.55, 4.83, 36.41], [-2.4, 7.15, 35.03], [-3.94, 4.05, 35.02], [-4.79, 2.43, 33.72], [-1.57, 0.78, 33.72], [-3.18, 1.6, 32.3], [-6.36, 3.2, 32.34], [0.71, 1.49, 30.84], [-3.89, 8.1, 30.83], [-1.27, 1.84, 29.81], [-0.77, 2.4, 56.3], [0.05, 4.27, 55.96], [-3.22, 5.32, 55.96], [-4.77, 6.38, 54.58], [-1.58, 4.79, 54.52], [-0.82, 6.37, 53.13], [-2.36, 3.22, 53.13], [0.8, 5.59, 51.77], [-0.8, 2.4, 51.74], [-3.21, 5.6, 50.37], [0.05, 3.97, 50.37], [-1.58, 4.79, 48.96], [-4.76, 6.38, 48.96], [-2.4, 3.16, 47.56], [-0.77, 6.42, 47.56], [-0.79, 2.4, 46.18], [0.8, 5.59, 46.18], [-0.03, 4.01, 44.79], [-3.13, 5.57, 44.8], [-4.76, 6.38, 43.39], [-1.58, 4.79, 43.39], [-0.81, 6.34, 41.99], [-2.36, 3.24, 41.99], [0.8, 5.59, 40.6], [-0.79, 2.4, 40.6], [-3.21, 5.6, 39.22], [0.05, 3.97, 39.22], [-1.58, 4.79, 37.81], [-4.76, 6.38, 37.82], [-2.4, 3.16, 36.41], [-0.77, 6.42, 36.41], [-0.77, 2.43, 35.03], [0.77, 5.53, 35.02], [-0.02, 3.98, 33.58], [-3.15, 5.6, 33.58], [1.6, 3.2, 32.11], [-1.59, 4.79, 32.2], [-0.58, 6.26, 30.85], [-2.6, 3.31, 30.85], [-1.91, 7.73, 29.81]], "largest_force_eV_per_A": 0.06}, "notes_on_the_results": {"known_limit": "Our DFT code often warns that a k-mesh, which is shifted off Γ, lacks the crystal's symmetry. For 107 bulk crystals with that warning, the HSE06 gaps were within 0.1 eV of VASP's. Its effect on the slabs is untested. ", "warnings": ["Cu₂ZnGeS₄'s bare levels, and so the dipole, are those of its partly filled plane, and may be far from a real surface's. So may the line-up, where the crystals hardly bond."]}, "run_times": ["structure search with the learned potential PET-MAD and D3 (180 atoms): 218 s on 16 vCPUs (Intel Xeon).", "r²SCAN+rVV10 potentials and edges of a bulk crystal in our DFT code, 2 runs (2 to 8 atoms): 3 to 7 s each on 16 vCPUs (AMD EPYC).", "HSE06 band edges of a bulk crystal in our DFT code, 2 runs (2 to 8 atoms): 4 to 18 s each on 16 vCPUs (AMD EPYC).", "r²SCAN+rVV10 relaxation of a slab in our DFT code, 3 runs (80 to 180 atoms): 58 to 357 s each on 16 vCPUs (Intel Xeon).", "r²SCAN+rVV10 single point of a slab in our DFT code, 3 runs (80 to 180 atoms): 86 to 746 s each on 16 vCPUs (Intel Xeon)."]}